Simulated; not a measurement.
{"series": "Adsorption of SiCl4 on fluorinated crystalline oxides", "what_changes": "the oxide", "about": "These values are gathered from the members' own records, and the series may have further members that aren't given here. A pair of members is compared in the methods that have both. The methods disagree on it if two put it in opposite orders, each by more than any stated margin, and it's otherwise too close to tell if one is within that margin. Signs are counted likewise. A percentage is null where the mean size is within the margin. Agreement between methods doesn't show that they're right.", "quantities": [{"quantity": "adsorption energy, in eV", "methods_and_checks": ["Plane-wave PAW DFT, with one adsorbate in a periodic slab's cell. A learned potential proposed the poses, r²SCAN+rVV10 relaxed the best, and the other functionals took its lowest structure, which they relaxed again on metals and left as it was elsewhere, so another form may be lower in them. Each value is for the lowest structure found in which the adsorbate stays whole, counted from the clean slab and the free adsorbate, and is negative for binding. A member that reacted in every start, or in effect in its lowest structure, is missing. Reactions weren't searched for and no barrier was calculated, so a member with no remark on a lower product may be only metastable too. Members can also differ in their cell, as each one's coverage shows, and unlike surfaces in their slab's thickness and in how fully they're ended."], "members": [{"member": "fluorinated MgO(111), with 13.1 bridging F per nm²", "note": "1.1 per nm²; no bond to the surface; its class is unchecked against measurements", "r²SCAN+rVV10": -0.34, "rev-vdW-DF2": -0.28, "RPBE-D3": -0.39, "HSE06-D3": -0.55, "ωB97M-V": -0.36}, {"member": "fluorinated α-Al₂O₃(0001), with 15.3 bridging F per nm²", "note": "0.7 per nm²; no bond to the surface; its class is unchecked against measurements", "r²SCAN+rVV10": -0.33, "rev-vdW-DF2": -0.28, "RPBE-D3": -0.34, "HSE06-D3": -0.45, "ωB97M-V": -0.36}, {"member": "α-cristobalite SiO₂(101) with 4.9 F per nm²", "note": "0.6 per nm²; no bond to the surface; its class is unchecked against measurements", "r²SCAN+rVV10": -0.37, "rev-vdW-DF2": -0.3, "RPBE-D3": -0.33, "HSE06-D3": -0.43, "ωB97M-V": -0.39}, {"member": "fluorinated anatase TiO₂(101), with 5.2 terminal F and 5.2 bridging F per nm²", "note": "0.9 per nm²; no bond to the surface; its class is unchecked against measurements", "r²SCAN+rVV10": -0.36, "rev-vdW-DF2": -0.27, "RPBE-D3": -0.34, "HSE06-D3": -0.49, "ωB97M-V": -0.37}, {"member": "fluorinated wurtzite ZnO(10-10), with 11.9 F per nm²", "note": "0.7 per nm²; no bond to the surface; counted from a metastable form of the clean slab; the search also met a lower product of a reaction, at -1.74 eV in r²SCAN+rVV10; its class is unchecked against measurements", "r²SCAN+rVV10": -0.54, "rev-vdW-DF2": -0.37, "RPBE-D3": -0.36, "HSE06-D3": -0.56, "ωB97M-V": -0.53}, {"member": "fluorinated β-Ga₂O₃(010), with 2.9 terminal F and 8.7 bridging F per nm²", "note": "0.7 per nm²; Si bonded to the surface's F at 1.81 Å; counted from a metastable form of the clean slab; the search also met a lower product of a reaction, at -1.71 eV in r²SCAN+rVV10; its class is unchecked against measurements", "r²SCAN+rVV10": -0.78, "rev-vdW-DF2": -0.53, "RPBE-D3": -0.16, "HSE06-D3": -0.72, "ωB97M-V": -0.73}, {"member": "fluorinated rutile GeO₂(110), with 5.6 terminal F and 5.6 bridging F per nm²", "note": "0.9 per nm²; no bond to the surface; its class is unchecked against measurements", "r²SCAN+rVV10": -0.38, "rev-vdW-DF2": -0.31, "RPBE-D3": -0.32, "HSE06-D3": -0.45, "ωB97M-V": -0.41}, {"member": "fluorinated bixbyite Y₂O₃(111), with 3.1 bridging F per nm²", "note": "0.5 per nm²; Si bonded to the surface's O at 1.64 Å; the search also met a lower product of a reaction, at -3.27 eV in r²SCAN+rVV10; its class is unchecked against measurements", "r²SCAN+rVV10": -1.72, "rev-vdW-DF2": -1.36, "RPBE-D3": -0.99, "HSE06-D3": -1.93, "ωB97M-V": -1.79}, {"member": "fluorinated monoclinic ZrO₂(-111), with 18.0 F per nm²", "note": "0.8 per nm²; no bond to the surface; counted from a metastable form of the clean slab; its class is unchecked against measurements", "r²SCAN+rVV10": -0.46, "rev-vdW-DF2": -0.35, "RPBE-D3": -0.37, "HSE06-D3": -0.59, "ωB97M-V": -0.5}, {"member": "fluorinated bixbyite In₂O₃(111), with 3.4 bridging F per nm²", "note": "0.6 per nm²; Si bonded to the surface's F at 1.64 Å, with 2 In–F bonds of the slab opened; the search also met a lower product of a reaction, at -1.98 eV in r²SCAN+rVV10; its class is unchecked against measurements", "r²SCAN+rVV10": -1.08, "rev-vdW-DF2": -0.68, "RPBE-D3": -0.37, "HSE06-D3": -1.17, "ωB97M-V": -1.09}, {"member": "fluorinated rutile SnO₂(110), with 4.7 terminal F and 4.7 bridging F per nm²", "note": "0.8 per nm²; no bond to the surface; the search also met a lower product of a reaction, at -1.22 eV in r²SCAN+rVV10; its class is unchecked against measurements", "r²SCAN+rVV10": -0.45, "rev-vdW-DF2": -0.35, "RPBE-D3": -0.35, "HSE06-D3": -0.53, "ωB97M-V": -0.46}, {"member": "fluorinated hexagonal La₂O₃(0001), with 15.0 F per nm²", "note": "0.8 per nm²; Cl bonded to the surface's La at 3.33 Å; counted from a metastable form of the clean slab; its class is unchecked against measurements", "r²SCAN+rVV10": -0.61, "rev-vdW-DF2": -0.46, "RPBE-D3": -0.38, "HSE06-D3": -0.75, "ωB97M-V": -0.64}, {"member": "fluorinated monoclinic HfO₂(-111), with 18.3 F per nm²", "note": "0.8 per nm²; no bond to the surface; counted from a metastable form of the clean slab; its class is unchecked against measurements", "r²SCAN+rVV10": -0.46, "rev-vdW-DF2": -0.35, "RPBE-D3": -0.37, "HSE06-D3": -0.58, "ωB97M-V": -0.5}], "agreement": {"margin": 0.05, "all methods": {"on_each_member's_sign": {"agree": 13, "disagree": 0}, "on_each_pair's_order": {"agree": 14, "disagree": 10, "too_close_to_tell": 54}}, "rev-vdW-DF2 against r²SCAN+rVV10": {"on_each_member's_sign": {"agree": 13, "disagree": 0}, "on_each_pair's_order": {"agree": 56, "disagree": 0, "too_close_to_tell": 22}, "mean_difference": 0.153, "mean_absolute_difference_as_percent_of_the_mean_size": 25.3, "mean_absolute_difference_in_changes_between_members_as_percent_of_their_mean_size": 32.2}, "RPBE-D3 against r²SCAN+rVV10": {"on_each_member's_sign": {"agree": 13, "disagree": 0}, "on_each_pair's_order": {"agree": 14, "disagree": 10, "too_close_to_tell": 54}, "mean_difference": 0.216, "mean_absolute_difference_as_percent_of_the_mean_size": 37.2, "mean_absolute_difference_in_changes_between_members_as_percent_of_their_mean_size": 77.9}, "HSE06-D3 against r²SCAN+rVV10": {"on_each_member's_sign": {"agree": 13, "disagree": 0}, "on_each_pair's_order": {"agree": 56, "disagree": 0, "too_close_to_tell": 22}, "mean_difference": -0.102, "mean_absolute_difference_as_percent_of_the_mean_size": 18.3, "mean_absolute_difference_in_changes_between_members_as_percent_of_their_mean_size": 21.7}, "ωB97M-V against r²SCAN+rVV10": {"on_each_member's_sign": {"agree": 13, "disagree": 0}, "on_each_pair's_order": {"agree": 62, "disagree": 0, "too_close_to_tell": 16}, "mean_difference": -0.0192, "mean_absolute_difference_as_percent_of_the_mean_size": 4.7, "mean_absolute_difference_in_changes_between_members_as_percent_of_their_mean_size": 8.1}}}]}